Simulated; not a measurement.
{"series": "Re at the grain boundaries of Ru (hcp)", "what_changes": "the boundary", "about": "These values are gathered from the members' own records, and the series may have further members that aren't given here. A pair of members is compared in the methods that have both. The methods disagree on it if two put it in opposite orders, each by more than any stated margin, and it's otherwise too close to tell if one is within that margin. Signs are counted likewise. A percentage is null where the mean size is within the margin. Agreement between methods doesn't show that they're right.", "quantities": [{"quantity": "segregation energy, in eV: the guest's lowest form at the boundary less its lowest in the bulk, so negative where it's bound", "methods_and_checks": ["r²SCAN relaxations, from a learned potential's search, with the other methods as single points on those structures, scaled to their own lattices. They're at 0 K, with one guest in a small periodic cell. In our tests on 14 cases in metals, twice the area moved the lowest segregation energy by 0.04 eV on average (6% of the mean size, and at most 0.20 eV), and the change in the work of separation by 0.05 eV on average (5% of the mean size, and at most 0.39 eV). Harder searches on other potentials found a form over 0.05 eV lower, in the bulk or at the boundary, in none of 40 random cases, and on the faces in 1 of 40. This sort missed its lab check, of segregation energies in metals. Differences between guests' enthalpies in one metal were off by 0.43 eV, or 139% of their measured size. The median of three of our higher-energy boundaries stood for a polycrystal. Ours is the lowest site's energy at 0 K, while a measurement is made hot, and averages over many sites."], "members": [{"member": "(10-11)[1-210] symmetric tilt boundary", "r²SCAN": -0.07, "PBEsol": -0.09, "RPBE": -0.06}, {"member": "(10-12)[1-210] symmetric tilt boundary", "r²SCAN": -0.05, "PBEsol": -0.05, "RPBE": -0.05}, {"member": "(11-21)[1-100] symmetric tilt boundary", "r²SCAN": -0.03, "PBEsol": -0.04, "RPBE": -0.03}, {"member": "Σ7 (21-30)[0001] symmetric tilt boundary", "r²SCAN": -0.15, "PBEsol": -0.17, "RPBE": -0.13}], "agreement": {"margin": 0.05, "all methods": {"on_each_member's_sign": {"agree": 2, "disagree": 0, "too_close_to_tell": 2}, "on_each_pair's_order": {"agree": 3, "disagree": 0, "too_close_to_tell": 3}}, "PBEsol against r²SCAN": {"on_each_member's_sign": {"agree": 2, "disagree": 0, "too_close_to_tell": 2}, "on_each_pair's_order": {"agree": 3, "disagree": 0, "too_close_to_tell": 3}, "mean_difference": -0.0125, "mean_absolute_difference_as_percent_of_the_mean_size": 16.7, "mean_absolute_difference_in_changes_between_members_as_percent_of_their_mean_size": 18.4}, "RPBE against r²SCAN": {"on_each_member's_sign": {"agree": 2, "disagree": 0, "too_close_to_tell": 2}, "on_each_pair's_order": {"agree": 3, "disagree": 0, "too_close_to_tell": 3}, "mean_difference": 0.0075, "mean_absolute_difference_as_percent_of_the_mean_size": 10.0, "mean_absolute_difference_in_changes_between_members_as_percent_of_their_mean_size": 18.4}}}]}